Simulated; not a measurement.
{"reaction": "MoO2Br2 + Al(CH3)2Cl → MoO2BrCl + Al(CH3)2Br", "what": "Exchange of ligands in the gas: Br on Mo changes places with Cl on the Al of Al(CH3)2Cl.", "about": "One reaction of two uncharged molecules in the gas. The first is a precursor for atomic layer or chemical vapour deposition, a fragment of one or the product of its earlier exchanges, and the other a co-reactant, etchant, by-product or radical that it may meet. Such reactions run where doses overlap, and are only analogues of those on a surface. The reaction was listed by rule, so the same pair may react faster in another way, and its molecules may never have been made. Each is taken as a monomer, though some, such as BH3 and many of Al's, dimerise. Formulas show which atoms are joined, and no multiple bonds.", "method": {"program": "PySCF 2.15.1, in Gaussian basis sets with density fitting. Elements beyond Kr have scalar-relativistic core potentials, and lighter ones no relativity.", "search": "The learned potential OrbMol-v2 searched each molecule's shapes, conformers and spins. It sought the path from random guesses with the bonds half made, and by drawing the free molecules together, and followed each saddle down on both sides. Isomers of one complex are taken to interconvert freely.", "structures": "The lowest few forms of each molecule and the lowest path's saddles were relaxed in ωB97X-D3(BJ), in def2-TZVP with def2-SVP on C and H. So were that path's intermediates, and the reactants' complex and the deepest one where the potential binds them by over 34 kJ/mol, in one whole spin. That functional also gave the harmonic vibrations (by finite differences), the dipoles, the Mayer bond orders and the Hirshfeld charges, whose free atoms are spherical, spin-restricted Hartree–Fock ones.", "energies": "Single points on those structures in def2-TZVPD, with no counterpoise correction. ωB97M-V is the main method, and each molecule has the spin that is lowest in it. Open shells are unrestricted, and so is a singlet saddle, pair's complex or molecule with a partly filled d shell, where ωB97X-D3(BJ) finds that lower. Those states were tested for stability only in that functional, from which the others start. The d⁰ molecules of Cr, Ru and Os were tested too, unless a doubt says otherwise, but are taken as open shells only where all four functionals prefer that by 8 kJ/mol or more, since exact exchange favours it. Other singlet molecules are restricted and untested. r²SCAN has no exact exchange, and usually puts barriers too low. Spin–orbit coupling is left out, but for the levels of free O, OH and halogen atoms, which are from separate first-order PBE0 runs in our DFT code.", "CCSD(T)": "On restricted Hartree–Fock orbitals with a frozen core, in def2-TZVPP, plus MP2's change on going to def2-QZVPP. It isn't extrapolated to a complete basis. Transition metals' outer s and p shells, and the d shells of Ga to Br and In to I, are correlated in these valence bases with no counterpoise correction, which overbinds their saddles and complexes (by up to 26 kJ/mol, or 39%, in a few tests in MP2).", "thermal_terms": "Ideal gases at 1 bar, of rigid rotors with unscaled harmonic vibrations, each in one conformer. The entropy of modes under about 100 cm⁻¹ is damped by Grimme's formula. All the methods share these terms.", "rates": "Transition-state theory from the free reactants over each saddle, with Eckart's tunnelling. That is in series with their meeting, as hard spheres 5 Å across, and with the products' parting, by detailed balance with such a meeting (or for a single product, with its falling apart at kT/h). They're forward rates, in the limit of high pressure, with any complex in a steady state. An error of 10 kJ/mol changes one eightfold at 300 °C. The shared entropies' error can be tenfold too, and isn't in the spread."}, "known_errors": ["Against measurements on small molecules, ωB97M-V missed three of our five marks. Its reaction enthalpies are off by 7 kJ/mol on average (8%) in 27 cases with no transition metal, which passed, and by 20 (24%) in 14 with one, which missed. Its 16 rates of abstraction are off threefold on average, which passed. Its 12 other rates are off twentyfold, and their changes between like cases by 106%, which missed. The worst are its only two of transition metals: Ti(NMe2)4 with NH3 is ten million times too slow, for no known reason, and Fe(CO)4 with H2, which changes spin, 20,000 times too fast. Its 20 activation energies are off by 7 kJ/mol (42%), which missed. In that order CCSD(T), which lacks that Ti case, is off by 6%, 16%, elevenfold, eightfold and 21%. Four more cases have no calculated rate. Nearly all the rates are of silanes and germanes, and none is of Mo, W, Ru, Rh or Ir, nor of an exchange between centres, a silylation, an addition to an oxo or a transfer of O.", "In 47 random cases with a rate, most of them small, a separate search from other random starts gave one over ten times higher in 1 (2%), by 300,000 times, and over ten times lower in 2.", "DFT refines only the potential's lowest saddle for a stage, unless that fails. "], "molecules": {"MoO2Br2": {"spin": "singlet", "reacting_bonds": ["Mo–Br 2.38 Å, order 1.03"], "charges_e": ["Mo +0.83"], "dipole_D": 1.25, "symmetry_number": 2}, "Al(CH3)2Cl": {"spin": "singlet", "reacting_bonds": ["Al–Cl 2.11 Å, order 1.14"], "charges_e": ["Al +0.58"], "dipole_D": 2.18, "symmetry_number": 2}, "MoO2BrCl": {"spin": "singlet", "reacting_bonds": ["Mo–Cl 2.24 Å, order 1.00"], "charges_e": ["Mo +0.86"], "dipole_D": 1.15, "symmetry_number": 1}, "Al(CH3)2Br": {"spin": "singlet", "reacting_bonds": ["Al–Br 2.27 Å, order 1.12"], "charges_e": ["Al +0.55"], "dipole_D": 2.3, "symmetry_number": 2}}, "reaction_enthalpy_at_298_K_kJ_mol": {"ωB97M-V": 5.1, "PW6B95-D3(BJ)": 6.7, "PBE0-D3(BJ)": 5.2, "r²SCAN-D4": 5.5, "CCSD(T)": 7.9, "range": "2.8 kJ/mol, of values near zero", "signs": "agree"}, "of_which_zero_point_kJ_mol": 0.3, "reaction_entropy_at_298_K_J_mol_K": 6.1, "ωB97M-V_reaction_free_energy_at_1_bar_kJ_mol": {"100 °C": 2.8, "200 °C": 2.1, "300 °C": 1.4, "400 °C": 0.7}, "paths": [{"whole_spin": "singlet", "tries": 64, "path": "The lowest found. A lower one may exist.", "stages": [{"no_barrier": "On the potential the free reactants can fall together into an intermediate with both the old and the new bonds with no barrier. ωB97X-D3(BJ) single points at 21 places on that approach, from +2 to -80 kJ/mol over those molecules in their lowest spins, show none over 4 kJ/mol, though one between two of them wouldn't show, and that functional and basis tend to bind more than ωB97M-V does."}, {"no_barrier": "On the potential the free products can fall together into an intermediate with both the old and the new bonds with no barrier. ωB97X-D3(BJ) single points at 23 places on that approach, from +2 to -87 kJ/mol over those molecules in their lowest spins, show none over 4 kJ/mol, though one between two of them wouldn't show, and that functional and basis tend to bind more than ωB97M-V does."}], "lowest_complexes_found": [{"what": "the reactants' complex", "enthalpy_over_the_free_reactants_at_298_K_kJ_mol": {"ωB97M-V": -71.9, "PW6B95-D3(BJ)": -80.6, "PBE0-D3(BJ)": -76.5, "r²SCAN-D4": -78.2, "range": "8.7 kJ/mol, 11% of their mean size", "signs": "agree"}, "entropy_at_298_K_J_mol_K": -186.3, "parting": ["Mo–Br 2.38 Å, order 1.13", "Al–Cl 2.24 Å, order 0.68"], "forming": ["Mo–Cl 2.75 Å, order 0.46", "Al–Br 4.33 Å, order 0.00"], "other_bonds_between_the_two": ["O–Al 1.92 Å, order 0.51"], "charge_on_the_first_reactants_atoms_e": 0.11}, {"what": "an intermediate with both the old and the new bonds", "enthalpy_over_the_free_reactants_at_298_K_kJ_mol": {"ωB97M-V": -44.8, "PW6B95-D3(BJ)": -46.3, "PBE0-D3(BJ)": -45.9, "r²SCAN-D4": -38.7, "range": "7.6 kJ/mol, 17% of their mean size", "signs": "agree"}, "entropy_at_298_K_J_mol_K": -175.8, "parting": ["Mo–Br 2.60 Å, order 0.68", "Al–Cl 2.28 Å, order 0.60"], "forming": ["Mo–Cl 2.54 Å, order 0.58", "Al–Br 2.46 Å, order 0.53"], "charge_on_the_first_reactants_atoms_e": 0.04}]}], "rates": {"no_saddle": "The methods enter only by the reaction's free energy, so their agreement says nothing of the rate's error.", "°C": [100, 200, 300, 400], "log10_rate_constant_cm3_per_molecule_and_s": {"ωB97M-V": [-10.2, -10.0, -9.9, -9.8], "PW6B95-D3(BJ)": [-10.3, -10.1, -10.0, -9.9], "PBE0-D3(BJ)": [-10.2, -10.0, -9.9, -9.8], "r²SCAN-D4": [-10.2, -10.0, -9.9, -9.8], "CCSD(T)": [-10.5, -10.2, -10.1, -9.9], "range": [0.3, 0.2, 0.2, 0.1]}, "ωB97M-V_log10_chance_per_collision": [-0.6, -0.5, -0.4, -0.4], "ωB97M-V_limited_at_300_°C_by": "the products' parting, so this is only a ceiling, and the need to line up can make the real rate far lower"}, "run_times": ["search over shapes, conformers and spins, with the learned potential OrbMol-v2, 4 runs (5 to 10 atoms): 17 to 28 s each on 4 vCPUs (AMD EPYC, Intel Xeon).", "ωB97X-D3(BJ) relaxations and vibrations, and single points in four functionals, in PySCF, 2 runs (5 atoms): 234 to 280 s each on 8 vCPUs (AMD EPYC).", "ωB97X-D3(BJ) relaxations and vibrations, and single points in four functionals, in PySCF, 2 runs (10 atoms): 141 to 243 s each on 4 vCPUs (AMD EPYC).", "search for a reaction's path, with the learned potential OrbMol-v2 (15 atoms): 463 s on 16 vCPUs (AMD EPYC).", "ωB97X-D3(BJ) single points along a path, in PySCF, 2 runs (15 atoms): 594 to 909 s each on 16 vCPUs (AMD EPYC, Intel Xeon).", "ωB97X-D3(BJ) relaxation of a complex, its vibrations, and single points in four functionals, in PySCF, 2 runs (15 atoms): 2,114 to 2,355 s each on 16 vCPUs (AMD EPYC, Intel Xeon).", "CCSD(T) in a triple-zeta basis, and MP2 in that and a quadruple-zeta one, in PySCF, 4 runs (5 to 10 atoms): 167 to 796 s each on 8 vCPUs (AMD EPYC)."]}